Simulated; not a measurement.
{"material": "Ima2 Sr₂In₂O₅(100) on I-42d CdSiAs₂(101)", "family": "junctions of semiconductors and insulators", "design": {"substrate": "CdSiAs2", "film": "Sr2In2O5", "fit": 1}, "method": "One abrupt interface between two stoichiometric slabs in vacuum, at 0 K, with the film strained to the substrate. Indices are on the axes of each space group's standard setting. Each crystal was relaxed beforehand in r²SCAN+rVV10 in VASP. The learned potential PET-MAD ranked its faces and endings, and with D3 chose the arrangement, and but for magnetic metals and some other magnets set the film's thinning and inner displacements and each slab's far face, which DFT holds as they are. r²SCAN+rVV10 in our DFT code (PAW, 480 eV, dipole correction) relaxed up to 6 Å on each side of the interface, and the same atoms of each slab alone, for up to three pairs of endings. The values are those of the pair with the highest work of separation less the cost of its two cuts, which is the potential's less what the bare slabs gain in DFT. That pair's bare film is then compared, by its shape, with a table, made once beforehand, of the substrates that this library's calculations relaxed for the same cut of its face. Here the most like of them lies clearly above the lowest in a cell that tiles this one, of those with no more paired anions. So the film is also started from that lowest slab, strained to fit, and relaxed and run in the same way as the search's. It ends 0.31 J/m² lower, so the work of separation, the film's bare levels and the dipole are that film's. The field that carries the film's band edges to the interface in the joined cell is still fitted with the search's own film. Band edges are those of the unstrained bulk crystals in HSE06, plus any spin–orbit shift, lined up by the atoms' potentials in each slab's middle, and followed to the interface along any field there. The spin–orbit shifts of CdSiAs₂ and Sr₂In₂O₅ are from r²SCAN in VASP. For Sr₂In₂O₅, VASP's first run ended with a residual of over 0.02 in its density, so the shifts are a second's, which left the kinetic energy's density unmixed.", "check_against_measurements": {"summary": "The valence offsets were compared with published measurements on 103 pairs, whatever face was measured, and the conduction offsets on 40, many of them derived from measured gaps. They were 0.91 and 0.93 eV off (root mean square). Half of the valence offsets were within 0.38 eV, but 19 missed by over 1 eV, and the worst by 3.9 eV. Sorted afterwards, those with a face that is said to be made neutral by a partly filled plane, or with a warning of a field, did no better than predicting no change, and those with a gap of over 6 eV were about 1.2 eV off. The work and the dipole are unchecked. About a fifth of the library was added after this comparison: most of its magnets, ordered alloys and semimetals, every crystal of over 24 atoms, and those with Pr, Nd or a noble gas.", "properties": {"valence offset": {"bar": "missed, with a mean error in a change of 0.92 eV, against a bar of 0.35 and 1.76 for predicting no change", "least_change_taken_as_resolved": "0.95 eV"}, "conduction offset": {"bar": "missed, with a mean error in a change of 0.70 eV, against a bar of 0.35 and 1.42 for predicting no change", "least_change_taken_as_resolved": "0.95 eV"}}}, "known_limit": "Our DFT code often warns that a k-mesh, which is shifted off Γ, lacks the crystal's symmetry. For 107 bulk crystals with that warning, the HSE06 gaps were within 0.1 eV of VASP's. Its effect on the slabs is untested.", "warnings": ["Nothing tests how far the two crystals would react in time, or whether this interface could be grown. Other faces, endings or oxygen contents can give very different values."], "caution": "Some of these results are doubtful; see the notes after them.", "substrate": {"formula": "CdSiAs2", "space_group": "I-42d", "lattice_lengths_A": [5.9, 5.9, 10.918], "face": "(101)", "cells_in_the_ending": 2, "outer_planes_before_relaxing": "Cd, As at 0.6 Å, Cd at 1.3 Å, As₂ at 2.2 Å", "on_the_relaxed_bare_face": "each element's outermost atom lies at a depth of 0.0 Å for As, 0.5 Å for Cd and 2.1 Å for Si", "hse06_gap_eV": 1.45, "r2scan_rvv10_gap_without_spin_orbit_coupling_eV": 1.13, "spin_orbit_coupling_included": true, "bare_ionisation_energy_eV": 5.1, "bare_electron_affinity_eV": 3.65}, "film": {"formula": "Sr2In2O5", "space_group": "Ima2", "lattice_lengths_A": [15.853, 6.059, 5.819], "face": "(100)", "cells_in_the_ending": 1, "outer_planes_before_relaxing": "InO, O₂ at 1.8 Å, Sr₂ at 2.3 Å (the cut goes through a plane of In₂O₂, and leaves it partly filled, with InO)", "on_the_relaxed_bare_face": "each element's outermost atom lies at a depth of 0.0 Å for Sr, 0.4 Å for O and 1.5 Å for In", "note": "The lattice lengths are the unstrained crystal's, and the bare levels the strained film's.", "hse06_gap_eV": 2.3, "r2scan_rvv10_gap_without_spin_orbit_coupling_eV": 1.4, "spin_orbit_coupling_included": true, "bare_ionisation_energy_eV": 4.36, "bare_electron_affinity_eV": 2.06}, "fit": "2 cells of Sr₂In₂O₅(100) on 2 of CdSiAs₂(101), with [001] along [010], in 73.2 Å² and 188 atoms; the film is strained by +2.4% and +1.4% in the plane and −1.8% along its normal", "values": {"valence_offset_eV": -0.39, "conduction_offset_eV": 0.46, "work_of_separation_J_per_m2": 1.02, "shortest_distance_across_A": 1.6, "interface_dipole_eV": -1.13, "alignment": "straddling (type I), with the lower conduction edge in CdSiAs₂ and the higher valence edge in CdSiAs₂"}, "standard_errors": {}, "definitions": {"valence_offset_eV": "The film's valence edge less the substrate's.", "conduction_offset_eV": "The film's conduction edge less the substrate's.", "work_of_separation_J_per_m2": "The energy to part the interface into two relaxed slabs, with the film still strained.", "shortest_distance_across_A": "The shortest distance between an atom of the substrate and one of the film.", "interface_dipole_eV": "How far joining raises the film's levels against the substrate's, from where a common vacuum level puts them."}, "search": ["the learned potential PET-MAD, with D3's dispersion, relaxed 32 placings, and has a work of separation of 1.47 J/m² for this one, against its own bare slabs", "CdSiAs₂(101) is made neutral by a partly filled outer plane, and ends, before relaxing and in 2 cells of its face, in Cd, As at 0.6 Å, Cd at 1.3 Å, As₂ at 2.2 Å", "Sr₂In₂O₅ ends, before relaxing and in one cell of its face, in InO, O₂ at 1.8 Å, Sr₂ at 2.3 Å (the cut goes through a plane of In₂O₂, and leaves it partly filled, with InO)"], "other_endings": [], "bonding": "shortest distance across 1.60 Å (O–Si, the film's atom first); contacts within 1.17 times their covalent radii and 0.7 Å of both atoms' shortest: O–Si 1.4 per nm² at 1.60 Å, O–Cd 4.1 per nm² at 2.07–2.25 Å, In–As 4.1 per nm² at 2.58–2.77 Å, Sr–As 1.4 per nm² at 3.24 Å", "structure": {"cell_A": [[5.9, 0.0, 0.0], [0.0, 12.41, 0.0], [0.0, 0.0, 64.0]], "symbols": "Cd As Cd As As Si Si As As Si Si As As Cd Cd As As Cd Cd As As Si Si As As Si Si As As Cd Cd As As Cd Cd As As Si Si As As Si Si As As Cd Cd As As Cd Cd As As Si Si As As Si Si As As Cd Cd As As Cd Cd As As Si Si As As Si Si As As Cd As Cd In O O O Sr Sr O O In In O O Sr Sr O O In In O O O O Sr Sr O O In In O O Sr Sr O O In In O O O O Sr Sr O O In In O O Sr Sr O O In O In O O O Sr Sr O O In In O O Sr Sr O O In In O O O O Sr Sr O O In In O O Sr Sr O O In In O O O O Sr Sr O O In In O O Sr Sr O O In O", "substrate_atoms": 80, "positions_from_the_learned_potential_A": [[2.83, 5.12, 7.28], [0.9, 6.64, 6.8], [2.5, 8.33, 8.08], [1.25, 10.63, 8.37], [4.67, 3.94, 8.52], [2.62, 12.16, 9.45], [0.03, 5.95, 8.87], [4.63, 7.86, 9.57], [1.67, 1.82, 9.29], [5.86, 9.78, 10.17], [3.01, 3.57, 10.21], [4.48, 11.65, 10.69], [1.49, 5.36, 10.67], [0.1, 1.31, 11.42], [2.93, 7.39, 11.53], [1.22, 9.31, 12.13], [4.2, 3.09, 12.17], [2.95, 11.2, 12.79], [0.0, 4.99, 12.79], [1.48, 0.8, 13.65], [4.42, 7.01, 13.65], [2.95, 2.59, 14.09], [0.0, 8.8, 14.09], [4.66, 10.7, 14.74], [1.71, 4.5, 14.74], [0.0, 0.19, 15.39], [2.95, 6.4, 15.39], [4.42, 1.98, 15.83], [1.48, 8.19, 15.83], [0.0, 4.0, 16.69], [2.95, 10.2, 16.69], [1.24, 12.1, 17.33], [4.19, 5.9, 17.33], [2.95, 1.59, 17.98], [0.0, 7.8, 17.98], [1.48, 3.61, 18.84], [4.42, 9.81, 18.84], [2.95, 5.4, 19.28], [0.0, 11.6, 19.28], [4.66, 1.09, 19.93], [1.71, 7.3, 19.93], [0.0, 3.0, 20.58], [2.95, 9.2, 20.58], [4.42, 4.79, 21.02], [1.48, 10.99, 21.02], [0.0, 6.8, 21.88], [2.95, 0.6, 21.88], [1.24, 2.5, 22.52], [4.19, 8.7, 22.52], [2.95, 4.4, 23.17], [0.0, 10.6, 23.17], [1.48, 6.41, 24.03], [4.42, 0.21, 24.03], [2.95, 8.2, 24.47], [0.0, 2.0, 24.47], [4.66, 3.9, 25.12], [1.71, 10.1, 25.12], [0.0, 5.8, 25.77], [2.95, 12.01, 25.77], [4.42, 7.59, 26.21], [1.48, 1.38, 26.21], [0.0, 9.61, 27.07], [2.95, 3.4, 27.07], [1.22, 5.31, 27.75], [4.18, 11.45, 27.72], [2.89, 7.25, 28.32], [0.01, 0.91, 28.32], [1.42, 9.24, 29.25], [4.49, 2.99, 29.11], [3.03, 10.9, 29.73], [5.86, 4.8, 29.71], [4.59, 6.75, 30.29], [1.81, 0.48, 30.18], [0.16, 8.45, 31.1], [2.98, 2.45, 30.79], [4.33, 10.19, 31.64], [1.48, 4.19, 31.45], [5.78, 12.38, 31.85], [4.13, 2.12, 32.77], [0.82, 2.58, 33.57], [3.39, 5.18, 56.59], [3.6, 3.43, 57.2], [3.17, 0.35, 55.29], [0.27, 2.38, 54.96], [0.64, 0.1, 54.47], [3.77, 2.63, 54.71], [2.09, 4.44, 53.2], [5.02, 4.54, 53.19], [3.52, 12.19, 52.82], [0.6, 2.91, 52.98], [2.04, 1.31, 52.65], [4.98, 1.28, 52.6], [0.66, 5.75, 51.25], [3.61, 3.04, 51.25], [3.25, 5.45, 50.75], [0.31, 3.34, 50.75], [0.82, 2.41, 49.02], [3.77, 0.17, 49.02], [2.92, 2.11, 49.02], [5.87, 0.47, 49.02], [0.31, 3.33, 47.29], [3.26, 5.45, 47.29], [3.61, 3.03, 46.79], [0.66, 5.75, 46.79], [5.02, 1.25, 45.39], [2.07, 1.33, 45.39], [0.58, 2.84, 45.13], [3.52, 12.15, 45.13], [5.02, 4.43, 44.87], [2.07, 4.35, 44.87], [3.61, 2.65, 43.47], [0.66, 12.34, 43.47], [0.3, 2.34, 42.97], [3.26, 0.23, 42.96], [3.77, 5.51, 41.24], [0.82, 3.27, 41.24], [5.87, 5.21, 41.24], [2.92, 3.58, 41.24], [3.26, 0.23, 39.5], [0.31, 2.35, 39.51], [0.63, 12.37, 38.98], [3.64, 2.61, 39.05], [2.18, 4.3, 37.58], [4.94, 4.35, 37.71], [3.47, 12.11, 37.34], [0.61, 2.9, 37.27], [2.09, 1.33, 36.99], [5.0, 1.26, 37.04], [0.67, 6.71, 35.13], [3.7, 3.04, 35.83], [3.11, 6.7, 34.26], [0.32, 3.66, 35.26], [3.08, 12.31, 33.54], [1.08, 0.35, 33.65], [3.39, 11.38, 56.59], [3.6, 9.63, 57.2], [3.17, 6.56, 55.29], [0.27, 8.58, 54.96], [0.64, 6.31, 54.47], [3.77, 8.83, 54.71], [2.09, 10.65, 53.2], [5.02, 10.74, 53.19], [3.52, 5.98, 52.82], [0.6, 9.11, 52.98], [2.04, 7.52, 52.65], [4.98, 7.48, 52.6], [0.66, 11.95, 51.25], [3.61, 9.24, 51.25], [3.25, 11.65, 50.75], [0.31, 9.54, 50.75], [0.82, 8.61, 49.02], [3.77, 6.38, 49.02], [2.92, 8.31, 49.02], [5.87, 6.68, 49.02], [0.31, 9.54, 47.29], [3.26, 11.65, 47.29], [3.61, 9.24, 46.79], [0.66, 11.95, 46.79], [5.02, 7.46, 45.39], [2.07, 7.53, 45.39], [0.58, 9.05, 45.13], [3.52, 5.94, 45.13], [5.02, 10.64, 44.87], [2.07, 10.56, 44.87], [3.61, 8.85, 43.47], [0.66, 6.14, 43.47], [0.3, 8.55, 42.97], [3.26, 6.44, 42.96], [3.77, 11.71, 41.24], [0.82, 9.48, 41.24], [5.87, 11.41, 41.24], [2.92, 9.78, 41.24], [3.26, 6.44, 39.5], [0.31, 8.55, 39.51], [0.63, 6.08, 38.89], [3.56, 8.89, 38.97], [1.98, 10.6, 37.63], [4.96, 10.63, 37.74], [3.53, 5.92, 37.48], [0.54, 9.04, 37.4], [2.06, 7.46, 37.1], [4.98, 7.37, 37.09], [0.36, 11.65, 35.7], [3.62, 8.9, 35.46], [3.67, 11.4, 35.21], [0.32, 9.18, 35.29], [2.83, 6.47, 32.3], [1.05, 7.77, 32.26]], "relaxed_positions_A": [[2.83, 5.12, 7.28], [0.9, 6.64, 6.8], [2.5, 8.33, 8.08], [1.25, 10.63, 8.37], [4.67, 3.94, 8.52], [2.62, 12.16, 9.45], [0.03, 5.95, 8.87], [4.63, 7.86, 9.57], [1.67, 1.82, 9.29], [5.86, 9.78, 10.17], [3.01, 3.57, 10.21], [4.48, 11.65, 10.69], [1.49, 5.36, 10.67], [0.1, 1.31, 11.42], [2.93, 7.39, 11.53], [1.22, 9.31, 12.13], [4.2, 3.09, 12.17], [2.95, 11.2, 12.79], [0.0, 4.99, 12.79], [1.48, 0.8, 13.65], [4.42, 7.01, 13.65], [2.95, 2.59, 14.09], [0.0, 8.8, 14.09], [4.66, 10.7, 14.74], [1.71, 4.5, 14.74], [0.0, 0.19, 15.39], [2.95, 6.4, 15.39], [4.42, 1.98, 15.83], [1.48, 8.19, 15.83], [0.0, 4.0, 16.69], [2.95, 10.2, 16.69], [1.24, 12.1, 17.33], [4.19, 5.9, 17.33], [2.95, 1.59, 17.98], [0.0, 7.8, 17.98], [1.48, 3.61, 18.84], [4.42, 9.81, 18.84], [2.95, 5.4, 19.28], [0.0, 11.6, 19.28], [4.66, 1.09, 19.93], [1.71, 7.3, 19.93], [0.0, 3.0, 20.58], [2.95, 9.2, 20.58], [4.42, 4.79, 21.02], [1.48, 10.99, 21.02], [0.0, 6.8, 21.88], [2.95, 0.6, 21.88], [1.24, 2.5, 22.52], [4.19, 8.7, 22.52], [2.95, 4.4, 23.17], [0.0, 10.6, 23.17], [1.48, 6.41, 24.03], [4.42, 0.21, 24.03], [2.95, 8.2, 24.47], [0.0, 2.0, 24.47], [4.66, 3.9, 25.12], [1.71, 10.1, 25.12], [0.0, 5.8, 25.77], [2.95, 12.01, 25.77], [4.42, 7.59, 26.21], [1.48, 1.38, 26.21], [0.0, 9.61, 27.07], [2.95, 3.4, 27.07], [1.22, 5.32, 27.75], [4.18, 11.45, 27.72], [2.89, 7.27, 28.34], [-0.0, 0.92, 28.31], [1.42, 9.26, 29.25], [4.5, 3.0, 29.11], [3.03, 10.92, 29.73], [5.87, 4.81, 29.7], [4.59, 6.74, 30.31], [1.81, 0.5, 30.17], [0.16, 8.45, 31.09], [3.0, 2.45, 30.8], [4.33, 10.2, 31.63], [1.48, 4.18, 31.44], [5.78, 12.38, 31.86], [4.13, 2.09, 32.77], [0.81, 2.58, 33.58], [3.38, 5.17, 56.59], [3.59, 3.43, 57.19], [3.15, 0.35, 55.29], [0.26, 2.37, 54.96], [0.63, 0.1, 54.47], [3.76, 2.62, 54.71], [2.08, 4.44, 53.2], [5.01, 4.54, 53.18], [3.51, 12.18, 52.81], [0.58, 2.9, 52.98], [2.03, 1.31, 52.65], [4.97, 1.27, 52.6], [0.65, 5.75, 51.25], [3.6, 3.03, 51.25], [3.24, 5.44, 50.75], [0.3, 3.33, 50.75], [0.81, 2.4, 49.02], [3.76, 0.17, 49.02], [2.91, 2.1, 49.02], [5.86, 0.47, 49.02], [0.3, 3.33, 47.29], [3.25, 5.45, 47.29], [3.6, 3.03, 46.79], [0.65, 5.75, 46.79], [5.0, 1.25, 45.38], [2.06, 1.32, 45.38], [0.56, 2.84, 45.12], [3.51, 12.15, 45.13], [5.01, 4.43, 44.87], [2.05, 4.35, 44.87], [3.6, 2.64, 43.46], [0.65, 12.34, 43.46], [0.29, 2.34, 42.96], [3.25, 0.23, 42.96], [3.76, 5.51, 41.23], [0.81, 3.27, 41.23], [5.86, 5.21, 41.23], [2.91, 3.57, 41.23], [3.24, 0.23, 39.5], [0.3, 2.34, 39.5], [0.63, 12.36, 38.99], [3.64, 2.61, 39.07], [2.18, 4.29, 37.58], [4.94, 4.34, 37.71], [3.47, 12.11, 37.34], [0.61, 2.89, 37.27], [2.08, 1.32, 36.97], [5.0, 1.26, 37.04], [0.67, 6.68, 35.17], [3.69, 3.03, 35.84], [3.09, 6.7, 34.26], [0.32, 3.68, 35.27], [3.07, 12.28, 33.54], [1.08, 0.35, 33.65], [3.38, 11.38, 56.59], [3.59, 9.63, 57.19], [3.15, 6.56, 55.29], [0.26, 8.58, 54.96], [0.63, 6.3, 54.47], [3.76, 8.83, 54.71], [2.08, 10.64, 53.2], [5.01, 10.74, 53.18], [3.51, 5.98, 52.81], [0.58, 9.11, 52.98], [2.03, 7.51, 52.65], [4.97, 7.48, 52.6], [0.65, 11.95, 51.25], [3.6, 9.24, 51.25], [3.24, 11.65, 50.75], [0.3, 9.54, 50.75], [0.81, 8.61, 49.02], [3.76, 6.37, 49.02], [2.91, 8.31, 49.02], [5.86, 6.68, 49.02], [0.3, 9.54, 47.29], [3.25, 11.65, 47.29], [3.6, 9.24, 46.79], [0.65, 11.95, 46.79], [5.0, 7.46, 45.38], [2.06, 7.53, 45.38], [0.56, 9.04, 45.12], [3.51, 5.94, 45.13], [5.01, 10.63, 44.87], [2.05, 10.56, 44.87], [3.6, 8.85, 43.46], [0.65, 6.14, 43.46], [0.29, 8.55, 42.96], [3.25, 6.44, 42.96], [3.76, 11.71, 41.23], [0.81, 9.48, 41.23], [5.86, 11.41, 41.23], [2.91, 9.78, 41.23], [3.24, 6.43, 39.5], [0.3, 8.55, 39.5], [0.63, 6.08, 38.91], [3.56, 8.89, 38.99], [1.99, 10.59, 37.61], [4.96, 10.63, 37.74], [3.52, 5.91, 37.49], [0.54, 9.04, 37.4], [2.07, 7.46, 37.1], [4.99, 7.36, 37.1], [0.36, 11.66, 35.71], [3.62, 8.9, 35.49], [3.68, 11.4, 35.21], [0.31, 9.18, 35.29], [2.81, 6.46, 32.31], [1.07, 7.79, 32.23]], "largest_force_eV_per_A": 0.06}, "notes_on_the_results": {"warnings": ["CdSiAs₂'s bare levels, and so the dipole, are those of its partly filled plane, and may be far from a real surface's. So may the line-up, where the crystals hardly bond.", "Sr₂In₂O₅'s bare levels, and so the dipole, are those of its partly filled plane, and may be far from a real surface's. So may the line-up, where the crystals hardly bond.", "The joined cell has rearranged, moving an atom of Cd in CdSiAs₂ by 1.5 Å and an atom of O in Sr₂In₂O₅ by 2.5 Å, and another search could end elsewhere.", "Alone, the slab of Sr₂In₂O₅ has rearranged, moving an atom of In by 3.6 Å. Its bare levels are that slab's, and the work is measured against it.", "The joined cell is the search's own, and wasn't started again from the lower bare film, so it may not be the lowest. A lower one would have a higher work, and could have another line-up and dipole.", "The comparison with measurements had each search's own bare slabs and joined cell, so it doesn't test a work that is found this way."]}, "run_times": ["structure search with the learned potential PET-MAD and D3 (188 atoms): 466 s on 16 vCPUs (AMD EPYC).", "r²SCAN+rVV10 potentials and edges of a bulk crystal in our DFT code, 2 runs (8 to 18 atoms): 9 to 13 s each on 16 vCPUs (AMD EPYC, Intel Xeon).", "HSE06 band edges of a bulk crystal in our DFT code (8 atoms): 12 s on 16 vCPUs (AMD EPYC).", "HSE06 band edges of a bulk crystal in our DFT code (18 atoms): 15 s on 60 vCPUs (AMD EPYC).", "r²SCAN+rVV10 relaxation of a slab in our DFT code, 3 runs (80 to 188 atoms): 155 to 952 s each on 16 vCPUs (AMD EPYC, Intel Xeon).", "r²SCAN+rVV10 single point of a slab in our DFT code, 3 runs (80 to 188 atoms): 66 to 499 s each on 16 vCPUs (AMD EPYC, Intel Xeon).", "r²SCAN+rVV10 relaxation of the film that starts from the table's slab in our DFT code (108 atoms): 308 s on 16 vCPUs (Intel Xeon).", "r²SCAN+rVV10 single point of the film that starts from the table's slab in our DFT code (108 atoms): 70 s on 16 vCPUs (Intel Xeon).", "HSE06 band edges of CdSiAs₂, at listed points and over the zone, in our DFT code (8 atoms): 15 s on 16 vCPUs (AMD EPYC).", "HSE06 band edges of Sr₂In₂O₅, at listed points and over the zone, in our DFT code (18 atoms): 29 s on 16 vCPUs (Intel Xeon)."]}